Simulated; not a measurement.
{"property": "local vibrational modes of a defect", "host": "hafnon, HfSiO₄", "formula": "HfSiO4", "defect": "P on a site of Si paired with P on a site of Si", "symbol": "P_Si–P_Si", "charge": "0", "space_group_of_the_host": "I4_1/amd", "series": ["Local modes of P on a site of Si paired with another defect, in hafnon, HfSiO₄", "Local modes of P_Si–P_Si in hafnon, HfSiO₄, by charge", "Local modes of P_Si–P_Si(0) across hosts"], "method": "Every value is calculated by DFT, and not measured, in the plane-wave PAW program VASP 6.6.1, and is in the meta-GGA r²SCAN unless it's under another method's name. The cell has 96 sites, on the lattice of r²SCAN in our DFT code, with one mean-value k-point, a cutoff of 500 eV and the PAW files Hf_sv_GW, O_GW_new, P_GW and Si. Each run began with a rough one in PBEsol. The form and spin that it starts from were the lowest at this charge in HSE06, in a search of many sites, shapes and spins in our DFT code, on an earlier build, in which this charge is stable for some Fermi levels. That leaves out states whose carrier spreads into the host's bands. Such a search misses a lower form in about 4% of cases. r²SCAN relaxed that start, and moved each light atom (P#2 and P#1) by ±0.02 Å along three axes. The other force constants began as the perfect supercell's in r²SCAN, with guessed springs for new bonds. Those that a local mode needs were then calculated, by further moves along it, until at least 95% of it lay along calculated moves. That analysis is by our own code. To compare methods, the screened hybrid HSE06 and the GGAs PBEsol and RPBE were each set to relax the defect in that cell, and to move it there along the highest of those modes, up to three (only the highest of a degenerate set), allowing for a small change in their shape. All keep that one lattice. Each method's own would change its values. There is no dispersion term, spin–orbit coupling, temperature or zero-point expansion of the lattice.", "lab_check": "For modes of heavier atoms, r²SCAN passed a check against 45 measured lines in semiconductors, with none in an oxide. It found no mode for one. Its harmonic values of the rest were 2.0% off on average and 9% at worst, and its changes between defects in one host were 8% off, with the right sign in 269 of the 270 that were over 3%. HSE06 was about 2% off, and PBEsol and RPBE 3 to 4% too low. Over both H and heavier atoms, 45 isotope shifts were 4.6% off. Most of the measured lines were read in abstracts, reviews and tables, and no mode in a gap of the host's bands was among them.", "known_error": "In 95 defects in oxides, nitrides and other crystals with wide gaps, a cell of about twice this size changed local modes by 0.5% on average and 2.6% at most, but for one that relaxed otherwise. A 2×2×2 k-mesh changed those of about 120 defects by 0.2% on average and 3% at most. Harder PAW files at 950 eV changed 115 defects' modes by 0.5% on average and 7% at most. Moving every atom changed three defects' by at most 0.2%. A mode near a band's edge can count as local in one cell and not in another, and one can be missed if it's weakly localised, above all in a gap, or if it lies mostly on a displaced neighbour. Under 1,000 cm⁻¹ HSE06's values, which come from its forces, are now and then rough. ", "definitions": "A local mode here lies outside the perfect crystal's phonon bands (over 1% above their top, or in a gap and 2.5% clear of them), and has at least 30% of its kinetic energy on the light atoms and their neighbours. The defect's other atoms may have modes of their own, which are given apart, and only where they were calculated and lie over 2% above the bands. The point group is that of the atoms within about 3 Å of the defect, to 0.05 Å. Modes that it makes degenerate are given as one, at their mean, since the cell's shape and its k-points can split them, and can lower the point group too. Wavenumbers are harmonic unless they're called anharmonic, and are for each element's commonest isotope. Whether a mode shows in infrared absorption or Raman scattering isn't calculated. A light atom's force constants and own wavenumbers are with every other atom held, along its three principal axes, and aren't lines of a spectrum. Its quartiles are those of the wavenumbers among which its kinetic energy along that axis is shared once all atoms move. Inside the host's bands these are rough, since they rest mostly on the perfect crystal's force constants, and are no sharp lines. A small v is a vacancy.", "notes": ["In the search r²SCAN preferred a somewhat different structure, so in r²SCAN this one may be metastable."], "structure_in_r²SCAN": {"shape": "One P lies between the sites, with 3 O at 1.57 to 1.59 Å and 1 Si at 2.31 Å. One P lies on a 4-fold site of Si, with 4 O at 1.53 to 1.54 Å. A 4-fold site of Si is empty, 1.09 Å from the P and 3.61 Å from the P. Those two atoms are 3.95 Å apart.", "point_group": "C1", "atoms_Å": {"P#1": "0.000 0.000 0.000", "P#2": "-3.287 0.973 1.967", "O#3": "-2.127 0.945 2.968", "O#4": "-3.272 2.141 0.964", "O#5": "-3.289 -0.208 0.976", "O#6": "-4.470 0.996 2.957", "O#7": "0.008 -0.234 1.549", "O#8": "1.175 0.881 -0.605", "O#9": "-1.199 0.870 -0.581", "Si#10": "0.004 -2.101 -0.965"}, "largest_force_left_eV/Å": 0.006}, "electrons_in_r²SCAN": {"net_spin_μB": 0, "least_gap_within_one_spin_at_the_k_point_eV": 3.99, "energies_of_other_net_spins_above_it_unrelaxed_eV": {"2 μB": 4.29}}, "top_of_the_host's_phonon_bands_in_r²SCAN": "1117 cm⁻¹, from the force constants of a perfect cell of 180 sites. Those lack the long-range field of the longest longitudinal optical waves, which may lie higher, or in a gap. Without that field a gap among the optical bands can also close, and a mode in it then isn't listed.", "local_modes": [{"r²SCAN_wavenumber_cm⁻¹": 1144, "degeneracy": 1, "lies": "2% above the host's phonon bands, but so near them that the longest longitudinal optical waves, which the cell lacks, may reach it", "shares_of_its_kinetic_energy": {"P#2": 0.29, "O#3": 0.2, "O#4": 0.1, "O#5": 0.08, "O#6": 0.06}, "moves_for_a_longest_of_1": {"P#1": "-0.06 0.04 -0.12", "P#2": "-0.16 0.03 -0.86", "O#3": "0.81 -0.01 0.58", "O#4": "0.00 -0.56 0.42", "O#5": "0.01 0.52 0.38", "O#6": "-0.45 0.01 0.34", "O#7": "0.00 0.02 0.20", "O#9": "0.16 -0.07 0.05"}, "changes_of_bonds_with_those_moves": {"P#2–O#3": 1.68, "P#2–O#4": -1.28, "P#2–O#5": -1.17, "P#2–O#6": 0.99, "P#1–O#7": 0.32, "P#1–O#9": -0.29}, "direction_of_P#2's_move": "11° from the c axis", "isotopes_in_r²SCAN": [{"change": "¹⁸O in place of ¹⁶O at O#3", "wavenumber_cm⁻¹": 1135, "shift_cm⁻¹": -8.9}], "by_method_cm⁻¹": {"r²SCAN": 1144, "HSE06": 1155, "PBEsol": 1122, "RPBE": 1132}, "methods'_range_as_%_of_their_mean": 2.9}], "light_atoms_in_r²SCAN": [{"atom": "P#2", "neighbours_Å": {"O#3": 1.532, "O#4": 1.54, "O#5": 1.542, "O#6": 1.542}, "principal_axes": [{"axis": "0.09 -0.01 1.00", "force_constant_eV/Å²": 75.3, "own_wavenumber_cm⁻¹": 813, "quartiles_cm⁻¹": [370, 690, 1140]}, {"axis": "0.85 -0.52 -0.08", "force_constant_eV/Å²": 57.2, "own_wavenumber_cm⁻¹": 709, "quartiles_cm⁻¹": [330, 550, 1050]}, {"axis": "0.52 0.86 -0.04", "force_constant_eV/Å²": 55.9, "own_wavenumber_cm⁻¹": 701, "quartiles_cm⁻¹": [330, 540, 1040]}]}, {"atom": "P#1", "neighbours_Å": {"O#7": 1.567, "O#8": 1.589, "O#9": 1.591, "Si#10": 2.312}, "principal_axes": [{"axis": "-0.01 -0.45 0.89", "force_constant_eV/Å²": 59.8, "own_wavenumber_cm⁻¹": 725, "quartiles_cm⁻¹": [380, 580, 980]}, {"axis": "-1.00 -0.03 -0.03", "force_constant_eV/Å²": 39.0, "own_wavenumber_cm⁻¹": 585, "quartiles_cm⁻¹": [250, 430, 860]}, {"axis": "-0.03 0.89 0.45", "force_constant_eV/Å²": 36.3, "own_wavenumber_cm⁻¹": 565, "quartiles_cm⁻¹": [250, 440, 660]}]}], "bonds_by_method_Å": {"mean from P#2 to O#3, O#4, O#5 and O#6": {"r²SCAN": 1.539, "HSE06": 1.538, "PBEsol": 1.549, "RPBE": 1.549}, "mean from P#1 to O#7, O#8 and O#9": {"r²SCAN": 1.582, "HSE06": 1.58, "PBEsol": 1.595, "RPBE": 1.595}}, "host_crystal": {"primitive_cell_Å": ["3.2906 3.2906 2.9854", "-3.2906 -3.2906 2.9854", "3.2906 -3.2906 -2.9854"], "supercell_matrices": {"96 sites": [[-2, 0, 0], [0, 0, -2], [-2, -2, -2]]}}, "run_times": ["r²SCAN relaxation, force constants and local modes, in VASP, in the small cell (96 atoms): 12,464 s on 16 vCPUs (AMD EPYC).", "HSE06 relaxation and displacements, in VASP, in the small cell (96 atoms): 4,282 s on 32 vCPUs (Intel Xeon).", "PBEsol relaxation and displacements, in VASP, in the small cell (96 atoms): 701 s on 16 vCPUs (Intel Xeon).", "RPBE relaxation and displacements, in VASP, in the small cell (96 atoms): 924 s on 16 vCPUs (AMD EPYC).", "r²SCAN single point at another spin, in VASP, in the small cell (96 atoms): 282 s on 16 vCPUs (AMD EPYC)."]}